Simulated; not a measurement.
{"property": "segregation of a dopant, solute or vacancy to a planar fault", "host": "IrAl", "host_structure": "B2", "fault": "antiphase boundary on (1 1 0), with a shift of 1/2[1 -1 1]", "guest": "Ru on a site of Ir", "series": ["Guests on sites of Ir at the antiphase boundary on (1 1 0), with a shift of 1/2[1 -1 1] in B2 IrAl"], "definition": "A segregation energy is that of the cell with the guest at a site, less that with it at the reference, 11.7 Å from the fault's middle. A negative one means that the fault binds the guest. As the clean fault relaxed, its two sides moved 0.7 Å sideways from the ideal structure's.", "method": "r²SCAN, with plane waves and PAW, in a fixed periodic cell of 132 sites, in which the faults lie 23 Å apart and the guest 8.5 Å from its images. The learned potential PET-MAD, which knows no charge, relaxed 15 starts, with the guest or its neighbours pushed off each site. r²SCAN relaxed every atom, from each ideal site, keeping each start's symmetry. The plane waves faded out smoothly about a cutoff of 570 eV, with Gaussian smearing of 0.2 eV, and energies are taken to zero width. It was relaxed on 3×3×1 k-points, and its energy is on 9×8×2. The DFT code's search for lower electronic states ran on each final structure, on the coarser mesh, and included magnetic ones. PBEsol and RPBE repeated the main sites as single points on r²SCAN's structures, at 360 and 360 eV. The structures were scaled by 0.999 for PBEsol and 1.013 for RPBE, which brings the pure host to that functional's own volume. There is no spin–orbit coupling, and no vibration or temperature. Neighbours are listed out to 3.16 Å, or to 1.22 times the nearest one's distance if that is more.", "known_errors": "These segregation energies haven't been checked against measurements. Wider or longer cells, or denser k-meshes, moved the energies of ten substitutional solutes in nonmagnetic elemental metals by 0.005 eV (5%) on average, and at most by 0.02. Larger cells weren't tried in compounds. A search with three times the starts and no symmetry changed one of 13 cases drawn at random, none of them an interstitial, by over 0.01 eV. That was Ni in TiN, by 0.06, which can leave its site in several directions. A metal's expansion is an estimate, corrected by the finer mesh's stress and a guessed stiffness, and can differ by 0.05 Å from its relaxed structure's.", "segregation_energy_on_the_site_nearest_the_fault's_middle_eV": {"r2SCAN": 0.83, "PBEsol": 0.754, "RPBE": 0.721}, "agreement": "The methods agree on the sign. They span 0.109, or 14% of their mean size.", "lowest_site_near_the_fault": {"height_ang": 5.36, "segregation_energy_eV": {"r2SCAN": 0.248, "PBEsol": 0.227, "RPBE": 0.213}}, "sites": [{"height_ang": 1.15, "segregation_energy_eV": {"r2SCAN": 0.83, "PBEsol": 0.754, "RPBE": 0.721}, "r2SCAN": {"without_the_guest": {"neighbours_ang": "2 Al at 2.535, 1 Al at 2.554, 2 Al at 2.563, 2 Al at 2.625, 1 Ir at 2.917, 4 Ir at 2.994, 1 Ir at 3.076", "bader_charge_e": -2.39}, "neighbours_ang": "3 Al at 2.536, 2 Al at 2.550, 2 Al at 2.604, 1 Ir at 2.943, 2 Ir at 2.949, 2 Ir at 2.990, 1 Ir at 3.092", "move_off_the_site_ang": 0.04, "bader_charge_e": -1.97, "segregation_on_the_coarser_mesh_eV": 0.806}}, {"height_ang": 3.26, "segregation_energy_eV": {"r2SCAN": 0.491, "PBEsol": 0.453, "RPBE": 0.429}, "r2SCAN": {"without_the_guest": {"neighbours_ang": "2 Al at 2.547, 2 Al at 2.590, 2 Al at 2.597, 2 Al at 2.670, 1 Ir at 2.917, 1 Ir at 2.967, 3 Ir at 2.994, 1 Ir at 3.076", "bader_charge_e": -2.28}, "neighbours_ang": "2 Al at 2.521, 4 Al at 2.568, 2 Al at 2.633, 1 Ir at 2.939, 1 Ir at 2.988, 3 Ir at 3.002, 1 Ir at 3.084", "move_off_the_site_ang": 0.01, "bader_charge_e": -1.89, "segregation_on_the_coarser_mesh_eV": 0.489}}, {"height_ang": 5.36, "segregation_energy_eV": {"r2SCAN": 0.248, "PBEsol": 0.227, "RPBE": 0.213}, "r2SCAN": {"without_the_guest": {"neighbours_ang": "2 Al at 2.567, 4 Al at 2.593, 2 Al at 2.641, 1 Ir at 2.967, 1 Ir at 2.980, 4 Ir at 2.994", "bader_charge_e": -2.27}, "neighbours_ang": "2 Al at 2.537, 4 Al at 2.566, 2 Al at 2.609, 1 Ir at 2.988, 1 Ir at 2.996, 2 Ir at 3.001, 2 Ir at 3.008", "move_off_the_site_ang": 0.01, "bader_charge_e": -1.88, "segregation_on_the_coarser_mesh_eV": 0.255}}, {"height_ang": 9.58, "segregation_energy_eV": {"r2SCAN": 0.025}, "r2SCAN": {"without_the_guest": {"neighbours_ang": "4 Al at 2.590, 2 Al at 2.593, 2 Al at 2.604, 2 Ir at 2.986, 4 Ir at 2.993", "bader_charge_e": -2.31}, "neighbours_ang": "2 Al at 2.556, 4 Al at 2.565, 2 Al at 2.575, 6 Ir at 3.002", "move_off_the_site_ang": 0.0, "bader_charge_e": -1.91, "segregation_on_the_coarser_mesh_eV": 0.028}}, {"height_ang": 11.69, "role": "the reference", "stands_at_eV": 0.0, "r2SCAN": {"without_the_guest": {"neighbours_ang": "8 Al at 2.594, 2 Ir at 2.987, 4 Ir at 2.993", "bader_charge_e": -2.31}, "neighbours_ang": "8 Al at 2.565, 6 Ir at 3.002", "move_off_the_site_ang": 0.0, "bader_charge_e": -1.91}}], "relaxation_volume_at_the_reference_from_the_cell's_pressure_r2SCAN_ang3": -1.3, "clean_fault_r2SCAN": {"energy_mJ_per_m2": 576, "expansion_along_the_normal_ang": 0.19, "volume_for_each_site_ang3": 13.52}, "perfect_crystal_r2SCAN": {"space_group": "Pm-3m (221)", "unstrained_cell_to_which_the_indices_refer": {"a_ang": 2.994, "b_ang": 2.994, "c_ang": 2.994, "alpha": 90.0, "beta": 90.0, "gamma": 90.0}, "bulk_modulus_at_fixed_shape_and_sites_GPa": 250}, "structures_r2SCAN": {"about": "The atoms are those nearest the guest, in Å from it, with z along the fault's normal.", "cell_ang": [[0.0, 8.467, 0.0], [-8.981, 0.0, 0.0], [-1.497, 0.723, 23.471]], "at_a_height_of_1.15_ang": ["Ru 0.000 0.000 0.000", "Al -1.484 -0.105 2.052", "Al 1.485 -0.105 2.051", "Al -0.002 1.161 -2.256", "Al -1.476 2.078 -0.066", "Al 1.477 2.078 -0.066", "Al -1.492 -2.134 -0.051", "Al 1.493 -2.133 -0.051", "Ir 0.001 2.014 2.145", "Ir -1.497 -0.999 -2.337", "Ir 1.495 -1.000 -2.337", "Ir -2.990 0.017 0.015", "Ir 2.991 0.017 0.016", "Ir 0.000 -2.223 2.150", "Al -0.002 -3.074 -2.260", "Al 2.987 1.159 -2.262", "Al -2.990 1.159 -2.263", "Ir -2.995 2.016 2.141", "Ir 2.996 2.015 2.141", "Ir 0.001 -4.219 0.022", "Ir 0.001 -0.120 4.247", "Ir 1.499 3.243 -2.353", "Ir -1.503 3.243 -2.354", "Ir -2.994 -2.219 2.146", "Ir 2.996 -2.219 2.146", "Al -0.001 -0.873 -4.393"], "at_the_reference": ["Ru 0.000 0.000 0.000", "Al -1.481 -0.002 2.094", "Al -1.480 0.002 -2.094", "Al -1.480 2.095 0.000", "Al -1.480 -2.095 0.000", "Al 1.480 -0.002 2.094", "Al 1.481 0.002 -2.094", "Al 1.480 2.095 0.000", "Al 1.480 -2.095 0.000", "Ir 3.001 0.000 0.000", "Ir -3.001 0.000 0.000", "Ir 0.000 -2.124 -2.122", "Ir 0.000 2.124 2.122", "Ir 0.000 2.127 -2.121", "Ir 0.000 -2.127 2.121", "Ir 0.001 0.005 -4.221", "Ir -0.001 -0.005 4.221", "Ir -2.995 2.119 2.112", "Ir 2.995 -2.119 -2.112", "Ir 2.994 2.119 2.112", "Ir -2.994 -2.119 -2.112", "Ir -2.995 -2.121 2.112", "Ir 0.000 -4.234 0.000", "Ir 2.995 2.121 -2.112", "Ir -2.994 2.122 -2.112", "Ir 2.994 -2.122 2.112"]}, "run_times": ["r²SCAN relaxation of the perfect crystal, in the DFT code (2 atoms): 17 s on 8 vCPUs (AMD EPYC).", "a search of a boundary's structures on the learned potential PET-MAD (22 atoms): 32 s on 16 vCPUs (AMD EPYC).", "r²SCAN relaxation of a fault, with single points of it and of the perfect crystal, in the DFT code (22 atoms): 722 s on 16 vCPUs (AMD EPYC).", "a search of a guest's sites and forms on the learned potential PET-MAD (132 atoms): 59 s on 16 vCPUs (AMD EPYC).", "r²SCAN runs of the wide cell without a guest, in the DFT code, 2 runs (132 atoms): 356 to 1,190 s each on 16 vCPUs (AMD EPYC, Intel Xeon).", "r²SCAN relaxation and single point of a guest at one site, in the DFT code, 4 runs (132 atoms): 656 to 1,105 s each on 32 vCPUs (AMD EPYC, Intel Xeon).", "r²SCAN relaxation and single point of a guest at one site, in the DFT code (132 atoms): 1,786 s on 16 vCPUs (Intel Xeon).", "PBEsol search for the perfect crystal's volume, in the DFT code (2 atoms): 5 s on 8 vCPUs (AMD EPYC).", "PBEsol single points on r²SCAN's structures, in the DFT code, 4 runs (132 atoms): 604 to 828 s each on 16 vCPUs (AMD EPYC 9755, Intel Xeon, Intel Xeon 6975P-C).", "RPBE search for the perfect crystal's volume, in the DFT code (2 atoms): 6 s on 8 vCPUs (AMD EPYC).", "RPBE single points on r²SCAN's structures, in the DFT code, 4 runs (132 atoms): 519 to 1,484 s each on 16 vCPUs (AMD EPYC 9755, Intel Xeon, Intel Xeon 6975P-C)."]}